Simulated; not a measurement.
{"formula": "Na4CdGe2Se6", "space_group": "C2", "property": "Bader charges", "method": {"name": "r²SCAN, with Bader's analysis of the density", "program": "our DFT code", "known_error": "In our tests on over 100 crystals, our DFT code's and VASP's mean charges of an element differed by 0.01 e in the median, and by about 0.3 e at most, in perchlorates, where our DFT code's match a calculation with all the electrons."}, "notes": ["A Bader charge is not an oxidation state: in a salt it's usually smaller, and in an alloy it also counts how the atoms share the space.", "Our own script averages the atoms' charges, and gives any maximum of the density on a bond between two like atoms of a non-metal or metalloid to those atoms.", "The remaining notes are on the crystal's structure and ground state.", "The gap in r²SCAN is typically 20 to 30% too narrow, by our tests."], "values": {"mean_charges_e": {"Na": 0.86, "Cd": 0.92, "Ge": 0.81, "Se": -1.0}, "mean_basin_volumes_Å3": {"Na": 10.0, "Cd": 18.7, "Ge": 16.3, "Se": 38.4}}, "structure": {"cell": {"a": 7.839, "b": 12.082, "c": 7.104, "beta": 106.97}, "sites": [["Na", "2a", 0, 0, 0], ["Na", "2a", 0, 0.3085, 0], ["Na", "2a", 0, 0.6666, 0], ["Na", "2b", 0, 0.8419, 0.5], ["Cd", "2b", 0, 0.4764, 0.5], ["Ge", "4c", 0.1611, 0.1591, 0.5564], ["Se", "4c", 0.2342, 0.5015, 0.2494], ["Se", "4c", 0.2337, 0.6511, 0.7215], ["Se", "4c", 0.2381, 0.3248, 0.7422]], "relaxed_in": "r²SCAN", "starting_structure": "a guess, made by putting other elements into another crystal's structure, and relaxing or resizing it with learned potentials"}, "ground_state": {"method": "r²SCAN", "program": "our DFT code", "energy_above_hull_meV_per_atom": 1, "magnetic_order": "none"}, "run_times": {"this_property": ["Our DFT code, r²SCAN single point with Bader charges (13 atoms, 120 k-points): 63 s on 4 vCPUs (Intel Xeon)."]}}